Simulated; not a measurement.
{"material": "P6₃mc InN(11-20) on P-4m2 AlInAs₂(001) [zincblende (100)]", "family": "junctions of semiconductors and insulators", "design": {"substrate": "AlInAs2", "film": "InN", "fit": 1}, "method": "One abrupt interface between two stoichiometric slabs in vacuum, at 0 K, with the film strained to the substrate. Indices are on the axes of each space group's standard setting. Each crystal was relaxed beforehand in r²SCAN+rVV10 in VASP. The learned potential PET-MAD ranked its faces and endings, and with D3 chose the arrangement, and but for magnetic metals and some other magnets set the film's thinning and inner displacements and each slab's far face, which DFT holds as they are. r²SCAN+rVV10 in our DFT code (PAW, 480 eV, dipole correction) relaxed up to 6 Å on each side of the interface, and the same atoms of each slab alone, for up to three pairs of endings. The values are those of the pair with the highest work of separation less the cost of its two cuts, which is the potential's less what the bare slabs gain in DFT. A further search with PET-MAD and D3 then tried AlInAs₂(001) with endings that keep alternate atoms of a plane, as on a chessboard. Its best pair of endings was relaxed in the same way, with its next if that was within 0.5 J/m², unless the potential put them over 1.5 J/m² behind the first search's best. They're ranked against single points of the first search's leading pair on that build, whose relaxed bare film they use where they share it. In that ranking the cuts' costs are from the bare slabs' DFT energies, with the potential's allowance for one face of a slab having relaxed more than the other. Any lead of under 0.4 J/m² then counts as a tie, as does one against a further pair that rests on the cost of a slab whose two faces are unlike. Band edges are those of the unstrained bulk crystals in HSE06, plus any spin–orbit shift, lined up by the atoms' potentials in each slab's middle, and followed to the interface along any field there. The spin–orbit shifts of InN are HSE06's own, on that build. They're how far the whole zone's edges move, against the mean potential, when the coupling is turned on. The spin–orbit shifts of AlInAs₂ are from r²SCAN in VASP.", "check_against_measurements": {"summary": "The valence offsets were compared with published measurements on 103 pairs, whatever face was measured, and the conduction offsets on 40, many of them derived from measured gaps. They were 0.91 and 0.93 eV off (root mean square). Half of the valence offsets were within 0.38 eV, but 19 missed by over 1 eV, and the worst by 3.9 eV. Sorted afterwards, those with a face that is said to be made neutral by a partly filled plane, or with a warning of a field, did no better than predicting no change, and those with a gap of over 6 eV were about 1.2 eV off. The work and the dipole are unchecked. About a fifth of the library was added after this comparison: most of its magnets, ordered alloys and semimetals, every crystal of over 24 atoms, and those with Pr, Nd or a noble gas.", "properties": {"valence offset": {"bar": "missed, with a mean error in a change of 0.92 eV, against a bar of 0.35 and 1.76 for predicting no change", "least_change_taken_as_resolved": "0.95 eV"}, "conduction offset": {"bar": "missed, with a mean error in a change of 0.70 eV, against a bar of 0.35 and 1.42 for predicting no change", "least_change_taken_as_resolved": "0.95 eV"}}}, "warnings": ["Under this face, AlInAs₂'s ordered cell has planes with unlike shares of In and Al, where a random alloy's are alike. So its bare levels and the values belong to this ordering and ending, and needn't be the alloy's.", "AlInAs₂ is a small ordered cell, which stands for a crystal whose mixed atoms are usually disordered. Its gap and band edges may differ from a random one's by a few tenths of an eV.", "Nothing tests how far the two crystals would react in time, or whether this interface could be grown. Other faces, endings or oxygen contents can give very different values."], "caution": "Some of these results are doubtful; see the notes after them.", "substrate": {"formula": "AlInAs2", "space_group": "P-4m2", "lattice_lengths_A": [4.14, 4.14, 5.898], "face": "(001)", "cells_in_the_ending": 2, "outer_planes_before_relaxing": "As, Al₂ at 1.3 Å, As₂ at 2.7 Å", "on_the_relaxed_bare_face": "each element's outermost atom lies at a depth of 0.0 Å for As, 1.8 Å for Al and 4.6 Å for In", "hse06_gap_eV": 1.4, "r2scan_rvv10_gap_without_spin_orbit_coupling_eV": 1.22, "spin_orbit_coupling_included": true, "bare_ionisation_energy_eV": null, "bare_electron_affinity_eV": null}, "film": {"formula": "InN", "space_group": "P6_3mc", "lattice_lengths_A": [3.54, 3.54, 5.723], "face": "(11-20)", "cells_in_the_ending": 1, "outer_planes_before_relaxing": "In₂N₂, In₂N₂ at 1.8 Å", "on_the_relaxed_bare_face": "each element's outermost atom lies at a depth of 0.0 Å for N and 0.2 Å for In", "note": "The lattice lengths are the unstrained crystal's, and the bare levels the strained film's.", "hse06_gap_eV": 0.68, "r2scan_rvv10_gap_without_spin_orbit_coupling_eV": 0.05, "spin_orbit_coupling_included": true, "bare_ionisation_energy_eV": 5.92, "bare_electron_affinity_eV": 5.24}, "fit": "1 cell of InN(11-20) on 2 of AlInAs₂(001), in 34.3 Å² and 84 atoms; the film is strained by +2.3% and −4.5% in the plane and +1.5% along its normal", "values": {"valence_offset_eV": -0.85, "conduction_offset_eV": -1.56, "work_of_separation_J_per_m2": null, "shortest_distance_across_A": 1.87, "interface_dipole_eV": null, "alignment": "a broken gap (type III), with the lower conduction edge in InN and the higher valence edge in AlInAs₂"}, "standard_errors": {"work_of_separation_J_per_m2": null, "valence_offset_eV": 0.24, "conduction_offset_eV": 0.24, "interface_dipole_eV": null, "shortest_distance_across_A": 0.13}, "definitions": {"valence_offset_eV": "The film's valence edge less the substrate's.", "conduction_offset_eV": "The film's conduction edge less the substrate's.", "work_of_separation_J_per_m2": "The energy to part the interface into two relaxed slabs, with the film still strained.", "shortest_distance_across_A": "The shortest distance between an atom of the substrate and one of the film.", "interface_dipole_eV": "How far joining raises the film's levels against the substrate's, from where a common vacuum level puts them.", "standard_errors": "Rough allowances for tied endings, a field in a slab, charge in r²SCAN's bands or a semimetal's gap on the k-mesh. They aren't statistical, and leave out the method's own error."}, "search": ["AlInAs₂(001) is made neutral by a partly filled outer plane, and ends, before relaxing and in 2 cells of its face, in As, Al₂ at 1.3 Å, As₂ at 2.7 Å", "InN ends, before relaxing and in one cell of its face, in In₂N₂, In₂N₂ at 1.8 Å", "AlInAs₂'s indices are on its ordered cell's axes, and its (001) is the (100) face of its parent zincblende"], "other_endings": null, "bonding": "shortest distance across 1.87 Å (N–Al, the film's atom first); contacts within 1.17 times their covalent radii and 0.7 Å of both atoms' shortest: N–Al 5.8 per nm² at 1.87–1.88 Å, In–As 5.8 per nm² at 2.63–2.67 Å", "structure": {"cell_A": [[4.14, 4.14, 0.0], [-4.14, 4.14, 0.0], [0.0, 0.0, 60.48]], "symbols": "As In In As As Al Al As As In In As As Al Al As As In In As As Al Al As As In In As As Al Al As In In N N In In N N In In N N In In N N In In N N In In N N In In N N In In N N In In N N In In N N In In N N In In N N In In N N", "substrate_atoms": 32, "positions_from_the_learned_potential_A": [[2.07, 4.11, 7.22], [3.68, 4.15, 9.17], [0.46, 4.14, 9.16], [0.0, 6.21, 10.71], [-0.0, 2.08, 10.72], [-2.07, 6.19, 12.08], [-2.07, 2.09, 12.08], [2.07, 4.14, 13.42], [-2.07, 4.14, 13.42], [0.0, 0.0, 15.02], [0.0, 4.14, 15.02], [0.0, 6.21, 16.62], [0.0, 2.07, 16.62], [2.07, 2.07, 17.97], [2.07, 6.21, 17.97], [2.07, 4.14, 19.31], [-2.07, 4.14, 19.31], [0.0, 0.0, 20.92], [0.0, 4.14, 20.92], [0.0, 6.21, 22.52], [0.0, 2.07, 22.52], [2.07, 2.07, 23.86], [2.07, 6.21, 23.86], [2.07, 4.14, 25.21], [-2.07, 4.14, 25.21], [-4.1, 4.18, 26.85], [-0.04, 4.11, 26.8], [0.02, 6.18, 28.35], [0.05, 2.12, 28.47], [-1.95, 6.27, 29.83], [2.06, 6.07, 29.76], [-2.27, 4.09, 30.41], [3.3, 4.1, 53.02], [0.12, 5.06, 53.01], [2.07, 5.73, 53.26], [-1.51, 6.29, 53.26], [1.47, 2.04, 51.46], [-1.96, 2.76, 51.46], [-0.01, 3.63, 51.43], [-3.54, 4.24, 51.43], [3.55, 4.13, 49.61], [0.09, 4.81, 49.61], [2.05, 5.7, 49.64], [-1.48, 6.32, 49.64], [1.5, 2.07, 47.84], [-1.98, 2.73, 47.84], [-0.03, 3.62, 47.84], [-3.53, 4.25, 47.84], [3.57, 4.14, 46.04], [0.09, 4.8, 46.04], [2.04, 5.69, 46.04], [-1.46, 6.32, 46.04], [1.5, 2.07, 44.25], [-1.98, 2.73, 44.24], [-0.03, 3.62, 44.24], [-3.53, 4.25, 44.25], [3.57, 4.14, 42.45], [0.09, 4.8, 42.45], [2.04, 5.69, 42.45], [-1.46, 6.32, 42.45], [1.5, 2.07, 40.65], [-1.98, 2.73, 40.65], [-0.03, 3.62, 40.65], [-3.53, 4.25, 40.65], [3.57, 4.14, 38.86], [0.09, 4.8, 38.85], [2.04, 5.69, 38.85], [-1.46, 6.32, 38.86], [1.5, 2.07, 37.06], [-1.98, 2.73, 37.06], [-0.03, 3.62, 37.06], [-3.53, 4.25, 37.06], [3.55, 4.17, 35.31], [0.06, 4.8, 35.28], [2.01, 5.69, 35.22], [-1.45, 6.35, 35.26], [1.53, 2.14, 33.46], [-2.02, 2.69, 33.39], [-0.07, 3.58, 33.51], [-3.47, 4.31, 33.6], [3.74, 4.23, 31.77], [-0.08, 4.75, 31.73], [1.96, 5.44, 31.53], [-1.44, 6.57, 31.63]], "relaxed_positions_A": [[2.07, 4.11, 7.22], [3.68, 4.15, 9.17], [0.46, 4.14, 9.16], [0.0, 6.21, 10.71], [-0.0, 2.08, 10.72], [-2.07, 6.19, 12.08], [-2.07, 2.09, 12.08], [2.07, 4.14, 13.42], [-2.07, 4.14, 13.42], [0.0, 0.0, 15.02], [0.0, 4.14, 15.02], [0.0, 6.21, 16.62], [0.0, 2.07, 16.62], [2.07, 2.07, 17.97], [2.07, 6.21, 17.97], [2.07, 4.14, 19.31], [-2.07, 4.14, 19.31], [0.0, 0.0, 20.92], [0.0, 4.14, 20.92], [0.0, 6.21, 22.52], [0.0, 2.07, 22.52], [2.07, 2.07, 23.86], [2.07, 6.21, 23.86], [2.07, 4.14, 25.21], [-2.07, 4.14, 25.21], [-4.09, 4.19, 26.84], [-0.05, 4.11, 26.79], [0.02, 6.18, 28.35], [0.05, 2.13, 28.49], [-1.94, 6.3, 29.86], [2.06, 6.06, 29.78], [-2.29, 4.1, 30.37], [3.31, 4.1, 53.02], [0.12, 5.06, 53.02], [2.07, 5.73, 53.26], [-1.5, 6.29, 53.27], [1.47, 2.04, 51.47], [-1.95, 2.75, 51.47], [-0.01, 3.63, 51.43], [-3.54, 4.24, 51.43], [3.55, 4.13, 49.62], [0.09, 4.81, 49.61], [2.05, 5.7, 49.65], [-1.47, 6.32, 49.65], [1.5, 2.06, 47.84], [-1.98, 2.73, 47.84], [-0.03, 3.61, 47.84], [-3.53, 4.25, 47.84], [3.57, 4.13, 46.05], [0.09, 4.8, 46.05], [2.04, 5.68, 46.05], [-1.46, 6.32, 46.05], [1.5, 2.06, 44.25], [-1.98, 2.73, 44.25], [-0.03, 3.61, 44.25], [-3.53, 4.25, 44.25], [3.57, 4.13, 42.45], [0.09, 4.8, 42.45], [2.04, 5.68, 42.45], [-1.46, 6.32, 42.45], [1.5, 2.06, 40.66], [-1.98, 2.73, 40.66], [-0.03, 3.61, 40.66], [-3.53, 4.25, 40.66], [3.57, 4.13, 38.86], [0.09, 4.8, 38.86], [2.04, 5.68, 38.86], [-1.46, 6.32, 38.86], [1.5, 2.06, 37.06], [-1.98, 2.73, 37.06], [-0.03, 3.61, 37.06], [-3.53, 4.25, 37.06], [3.56, 4.17, 35.3], [0.06, 4.8, 35.28], [2.02, 5.69, 35.23], [-1.45, 6.35, 35.27], [1.55, 2.13, 33.46], [-2.02, 2.68, 33.38], [-0.07, 3.57, 33.51], [-3.45, 4.3, 33.6], [3.76, 4.23, 31.77], [-0.07, 4.73, 31.72], [1.97, 5.44, 31.54], [-1.41, 6.56, 31.64]], "largest_force_eV_per_A": 0.027}, "notes_on_the_results": {"warnings": ["The slab of AlInAs₂ carries a field, by which its levels are put 0.16 eV higher at the interface than in its middle. The values are less sure for that.", "Alone, the slab of AlInAs₂ has states deep in its gap, as a face that isn't fully reconstructed does. Its bare levels, the dipole and the work may therefore be far from a real surface's, and so may the line-up where the crystals hardly bond.", "In r²SCAN's narrower gaps the two crystals' bands overlap, so charge that passes between them may make the offsets too small.", "Another arrangement ties with the reported one, so its values could have come first.", "The comparison with measurements was made on an earlier build than this pair's runs, and wasn't repeated on theirs.", "The comparison with measurements had no search of the whole zone, and took every spin–orbit shift from r²SCAN, so it doesn't test how the edges of InN are found here."], "why_null": "Values of bare_ionisation_energy_eV, bare_electron_affinity_eV, work_of_separation_J_per_m2, interface_dipole_eV and other_endings that aren't known to be sound are left out."}, "run_times": ["structure search with the learned potential PET-MAD and D3 (84 atoms): 109 s on 16 vCPUs (AMD EPYC).", "r²SCAN+rVV10 potentials and edges of a bulk crystal in our DFT code, 2 runs (4 atoms): 4 s each on 16 vCPUs (AMD EPYC).", "HSE06 band edges of a bulk crystal in our DFT code, 2 runs (4 atoms): 6 to 7 s each on 16 vCPUs (AMD EPYC).", "r²SCAN+rVV10 relaxation of a slab in our DFT code, 3 runs (32 to 84 atoms): 48 to 218 s each on 16 vCPUs (Intel Xeon).", "r²SCAN+rVV10 single point of a slab in our DFT code, 3 runs (32 to 84 atoms): 32 to 172 s each on 16 vCPUs (Intel Xeon).", "structure search with the learned potential PET-MAD and D3 (84 atoms): 146 s on 16 vCPUs (Intel Xeon).", "r²SCAN+rVV10 single point of a slab in our DFT code, 3 runs (84 atoms): 63 to 98 s each on 16 vCPUs (AMD EPYC).", "r²SCAN+rVV10 single point of a slab in our DFT code, 4 runs (32 to 52 atoms): 24 to 72 s each on 8 vCPUs (AMD EPYC, Intel Xeon).", "potentials and band edges of a bulk crystal in our DFT code, in r²SCAN+rVV10, 2 runs (4 atoms): 5 to 6 s each on 16 vCPUs (Intel Xeon).", "r²SCAN+rVV10 relaxation of a slab in our DFT code, 2 runs (84 atoms): 134 to 233 s each on 16 vCPUs (AMD EPYC).", "r²SCAN+rVV10 relaxation of a slab in our DFT code, 2 runs (32 atoms): 65 to 93 s each on 8 vCPUs (AMD EPYC, Intel Xeon).", "energies of bare slabs, with their faces cut and relaxed, in the learned potential PET-MAD with D3, 2 runs (32 atoms): 30 to 34 s each on 4 vCPUs (AMD EPYC).", "HSE06 band edges of AlInAs₂, at listed points and over the zone, in our DFT code (4 atoms): 10 s on 16 vCPUs (AMD EPYC).", "HSE06 band edges of InN, at listed points and over the zone, in our DFT code (4 atoms): 10 s on 16 vCPUs (AMD EPYC).", "HSE06 band edges of InN over the zone, without and with spin–orbit coupling, each started from r²SCAN, in our DFT code (4 atoms): 100 s on 16 vCPUs (Intel Xeon)."]}